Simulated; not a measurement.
{"material": "Fm-3m CeO₂(111) on P6₃mc GaN(0001)A", "family": "junctions of semiconductors and insulators", "design": {"substrate": "GaN", "film": "CeO2", "fit": 1}, "method": "One abrupt interface between two stoichiometric slabs in vacuum, at 0 K, with the film strained to the substrate. Indices are on the axes of each space group's standard setting. Each crystal was relaxed beforehand in r²SCAN+rVV10 in VASP. The learned potential PET-MAD ranked its faces and endings, and with D3 chose the arrangement, and but for magnetic metals and some other magnets set the film's thinning and inner displacements and each slab's far face, which DFT holds as they are. r²SCAN+rVV10 in our DFT code (PAW, 480 eV, dipole correction) relaxed up to 6 Å on each side of the interface, and the same atoms of each slab alone, for up to three pairs of endings. The values are those of the pair with the highest work of separation less the cost of its two cuts, which is the potential's less what the bare slabs gain in DFT. Band edges are those of the unstrained bulk crystals in HSE06, plus any spin–orbit shift from r²SCAN in VASP, lined up by the atoms' potentials in each slab's middle, and followed to the interface along any field there.", "check_against_measurements": {"summary": "The valence offsets were compared with published measurements on 103 pairs, whatever face was measured, and the conduction offsets on 40, many of them derived from measured gaps. They were 0.91 and 0.93 eV off (root mean square). Half of the valence offsets were within 0.38 eV, but 19 missed by over 1 eV, and the worst by 3.9 eV. Sorted afterwards, those with a face that is said to be made neutral by a partly filled plane, or with a warning of a field, did no better than predicting no change, and those with a gap of over 6 eV were about 1.2 eV off. The work and the dipole are unchecked. About a fifth of the library was added after this comparison: most of its magnets, ordered alloys and semimetals, every crystal of over 24 atoms, and those with Pr, Nd or a noble gas.", "properties": {"valence offset": {"bar": "missed, with a mean error in a change of 0.92 eV, against a bar of 0.35 and 1.76 for predicting no change", "least_change_taken_as_resolved": "0.95 eV"}, "conduction offset": {"bar": "missed, with a mean error in a change of 0.70 eV, against a bar of 0.35 and 1.42 for predicting no change", "least_change_taken_as_resolved": "0.95 eV"}}}, "warnings": ["Nothing tests how far the two crystals would react in time, or whether this interface could be grown. Other faces, endings or oxygen contents can give very different values."], "caution": "Some of these results are doubtful; see the notes after them.", "substrate": {"formula": "GaN", "space_group": "P6_3mc", "lattice_lengths_A": [3.182, 3.182, 5.183], "face": "(0001)A", "cells_in_the_ending": 4, "outer_planes_before_relaxing": "N, Ga₄ at 2.0 Å, N₄ at 2.6 Å", "on_the_relaxed_bare_face": "each element's outermost atom lies at a depth of 0.0 Å for N and 1.1 Å for Ga", "hse06_gap_eV": 3.2, "r2scan_rvv10_gap_without_spin_orbit_coupling_eV": 2.32, "spin_orbit_coupling_included": true, "bare_ionisation_energy_eV": 7.56, "bare_electron_affinity_eV": 4.36}, "film": {"formula": "CeO2", "space_group": "Fm-3m", "lattice_lengths_A": [5.422, 5.422, 5.422], "face": "(111)", "cells_in_the_ending": 1, "outer_planes_before_relaxing": "O, Ce at 0.8 Å, O at 1.6 Å", "on_the_relaxed_bare_face": "each element's outermost atom lies at a depth of 0.0 Å for O and 0.9 Å for Ce", "note": "The lattice lengths are the unstrained crystal's, and the bare levels the strained film's.", "hse06_gap_eV": 3.48, "r2scan_rvv10_gap_without_spin_orbit_coupling_eV": 2.23, "spin_orbit_coupling_included": true, "bare_ionisation_energy_eV": 7.47, "bare_electron_affinity_eV": 3.99}, "fit": "3 cells of CeO₂(111) on 4 of GaN(0001)A, with [11-2] along [11-20], in 35.1 Å² and 126 atoms; the film is strained by −4.2% and −4.2% in the plane and +5.4% along its normal", "values": {"valence_offset_eV": -0.74, "conduction_offset_eV": -0.47, "work_of_separation_J_per_m2": 1.93, "shortest_distance_across_A": 1.89, "interface_dipole_eV": -0.83, "alignment": "staggered (type II), with the lower conduction edge in CeO₂ and the higher valence edge in GaN"}, "standard_errors": {"valence_offset_eV": 0.06, "conduction_offset_eV": 0.06, "interface_dipole_eV": 0.06}, "definitions": {"valence_offset_eV": "The film's valence edge less the substrate's.", "conduction_offset_eV": "The film's conduction edge less the substrate's.", "work_of_separation_J_per_m2": "The energy to part the interface into two relaxed slabs, with the film still strained.", "shortest_distance_across_A": "The shortest distance between an atom of the substrate and one of the film.", "interface_dipole_eV": "How far joining raises the film's levels against the substrate's, from where a common vacuum level puts them.", "standard_errors": "Rough allowances for tied endings, a field in a slab, charge in r²SCAN's bands or a semimetal's gap on the k-mesh. They aren't statistical, and leave out the method's own error."}, "search": ["the learned potential PET-MAD, with D3's dispersion, relaxed 32 placings of 2 pairs of endings, and has a work of separation of 2.03 J/m² for this one", "GaN(0001)A is made neutral by a partly filled outer plane, and ends, before relaxing and in 4 cells of its face, in N, Ga₄ at 2.0 Å, N₄ at 2.6 Å", "CeO₂ ends, before relaxing and in one cell of its face, in O, Ce at 0.8 Å, O at 1.6 Å"], "other_endings": ["in the same DFT with GaN ending in Ga₃, N₄ at 0.6 Å, Ga₄ at 2.6 Å, which ranks 0.54 J/m² behind: valence offset −0.24 eV, conduction offset +0.04 eV, dipole +1.62 eV and work of separation 1.73 J/m², with a bare ionisation energy of 5.61 eV for GaN and O–Ga nearest across (its joined cell's furthest atom, of Ce, moved 1.84 Å; less sure, for next to no gap in the joined cell, states deep in a bare slab's gap, a rearranged joined cell and the start of a reaction or of mixing)"], "bonding": "shortest distance across 1.89 Å (O–Ga, the film's atom first); contacts within 1.17 times their covalent radii and 0.7 Å of both atoms' shortest: O–Ga 8.6 per nm² at 1.89 Å, Ce–N 8.6 per nm² at 2.36–2.37 Å", "structure": {"cell_A": [[6.365, 0.0, 0.0], [-3.182, 5.512, 0.0], [0.0, 0.0, 56.0]], "symbols": "N N N Ga Ga Ga Ga N N N N Ga Ga Ga Ga N N N N Ga Ga Ga Ga N N N N Ga Ga Ga Ga N N N N Ga Ga Ga Ga N N N N Ga Ga Ga Ga N N N N Ga Ga Ga Ga N N N N Ga Ga Ga Ga N N N N Ga Ga Ga Ga N O Ce O O Ce O O Ce O O Ce O O Ce O O Ce O O Ce O O Ce O O Ce O O Ce O O Ce O O Ce O O Ce O O Ce O O Ce O O Ce O O Ce O O Ce O", "substrate_atoms": 72, "positions_from_the_learned_potential_A": [[3.21, 3.69, 7.1], [1.59, 0.89, 7.1], [-0.03, 3.69, 7.1], [1.59, 4.34, 7.71], [2.97, 1.96, 7.71], [-1.59, 4.59, 7.64], [0.22, 1.96, 7.71], [1.59, 4.61, 9.64], [3.2, 1.83, 9.64], [-1.59, 4.59, 9.66], [-0.01, 1.83, 9.64], [4.77, 0.92, 10.27], [3.21, 3.69, 10.27], [1.59, 0.89, 10.27], [-0.02, 3.69, 10.27], [4.77, 0.92, 12.22], [3.18, 3.67, 12.22], [1.59, 0.92, 12.22], [-0.0, 3.67, 12.22], [1.59, 4.59, 12.86], [3.18, 1.84, 12.86], [-1.59, 4.59, 12.86], [-0.0, 1.84, 12.86], [1.59, 4.59, 14.81], [3.18, 1.84, 14.81], [-1.59, 4.59, 14.81], [-0.0, 1.84, 14.81], [4.77, 0.92, 15.45], [3.18, 3.67, 15.45], [1.59, 0.92, 15.45], [-0.0, 3.67, 15.45], [4.77, 0.92, 17.41], [3.18, 3.67, 17.41], [1.59, 0.92, 17.41], [-0.0, 3.67, 17.41], [1.59, 4.59, 18.05], [3.18, 1.84, 18.05], [-1.59, 4.59, 18.05], [-0.0, 1.84, 18.05], [1.59, 4.59, 20.0], [3.18, 1.84, 20.0], [-1.59, 4.59, 20.0], [-0.0, 1.84, 20.0], [4.77, 0.92, 20.64], [3.18, 3.67, 20.64], [1.59, 0.92, 20.64], [-0.0, 3.67, 20.64], [4.77, 0.92, 22.59], [3.18, 3.67, 22.59], [1.59, 0.92, 22.59], [-0.0, 3.67, 22.59], [1.59, 4.59, 23.23], [3.18, 1.84, 23.23], [-1.59, 4.59, 23.23], [-0.0, 1.84, 23.23], [1.6, 4.61, 25.18], [3.16, 1.84, 25.18], [-1.58, 4.58, 25.18], [-0.0, 1.84, 25.17], [4.76, 0.94, 25.81], [3.18, 3.67, 25.81], [1.58, 0.9, 25.81], [0.02, 3.67, 25.81], [4.73, 0.99, 27.75], [3.18, 3.67, 27.76], [1.55, 0.85, 27.76], [0.07, 3.67, 27.75], [1.63, 4.67, 28.36], [3.09, 1.84, 28.37], [-1.55, 4.51, 28.37], [-0.0, 1.84, 28.45], [-0.0, 1.84, 30.32], [1.08, 0.01, 48.9], [5.33, 0.01, 48.05], [3.2, 3.68, 47.2], [5.32, 0.01, 45.61], [3.2, 3.69, 44.76], [1.08, 0.01, 43.92], [3.2, 3.68, 42.32], [1.08, 0.01, 41.48], [5.33, 0.01, 40.64], [1.08, 0.01, 39.02], [5.33, 0.01, 38.18], [3.2, 3.68, 37.34], [5.33, 0.01, 35.73], [3.21, 3.68, 34.86], [-2.08, 5.48, 34.04], [3.2, 3.68, 32.33], [1.03, 0.11, 31.55], [1.84, 4.97, 30.21], [4.26, 1.85, 48.9], [2.14, 1.85, 48.05], [3.2, 0.01, 47.2], [2.14, 1.85, 45.61], [3.2, 0.01, 44.76], [4.26, 1.85, 43.92], [3.2, 0.01, 42.32], [4.27, 1.85, 41.48], [2.14, 1.85, 40.64], [4.26, 1.85, 39.02], [2.14, 1.85, 38.18], [3.2, 0.01, 37.34], [2.14, 1.85, 35.73], [3.2, 0.01, 34.85], [4.22, 1.84, 34.04], [3.2, 0.0, 32.32], [4.38, 1.85, 31.54], [2.74, 1.86, 30.22], [1.08, 3.69, 48.9], [-1.04, 3.68, 48.05], [0.02, 1.85, 47.2], [-1.04, 3.68, 45.61], [0.02, 1.85, 44.76], [1.08, 3.68, 43.92], [0.02, 1.85, 42.32], [1.08, 3.69, 41.48], [-1.04, 3.68, 40.64], [1.08, 3.68, 39.02], [-1.04, 3.69, 38.18], [0.02, 1.85, 37.34], [-1.04, 3.68, 35.73], [0.02, 1.85, 34.94], [1.1, 3.72, 34.04], [0.03, 1.85, 32.71], [1.03, 3.58, 31.55], [-1.38, 4.2, 30.21]], "relaxed_positions_A": [[3.21, 3.69, 7.1], [1.59, 0.89, 7.1], [-0.03, 3.69, 7.1], [1.59, 4.34, 7.71], [2.97, 1.96, 7.71], [-1.59, 4.59, 7.64], [0.22, 1.96, 7.71], [1.59, 4.61, 9.64], [3.2, 1.83, 9.64], [-1.59, 4.59, 9.66], [-0.01, 1.83, 9.64], [4.77, 0.92, 10.27], [3.21, 3.69, 10.27], [1.59, 0.89, 10.27], [-0.02, 3.69, 10.27], [4.77, 0.92, 12.22], [3.18, 3.67, 12.22], [1.59, 0.92, 12.22], [0.0, 3.67, 12.22], [1.59, 4.59, 12.86], [3.18, 1.84, 12.86], [-1.59, 4.59, 12.86], [0.0, 1.84, 12.86], [1.59, 4.59, 14.81], [3.18, 1.84, 14.81], [-1.59, 4.59, 14.81], [0.0, 1.84, 14.81], [4.77, 0.92, 15.45], [3.18, 3.67, 15.45], [1.59, 0.92, 15.45], [0.0, 3.67, 15.45], [4.77, 0.92, 17.41], [3.18, 3.67, 17.41], [1.59, 0.92, 17.41], [0.0, 3.67, 17.41], [1.59, 4.59, 18.05], [3.18, 1.84, 18.05], [-1.59, 4.59, 18.05], [0.0, 1.84, 18.05], [1.59, 4.59, 20.0], [3.18, 1.84, 20.0], [-1.59, 4.59, 20.0], [0.0, 1.84, 20.0], [4.77, 0.92, 20.64], [3.18, 3.67, 20.64], [1.59, 0.92, 20.64], [0.0, 3.67, 20.64], [4.77, 0.92, 22.59], [3.18, 3.67, 22.59], [1.59, 0.92, 22.59], [0.0, 3.67, 22.59], [1.59, 4.59, 23.23], [3.18, 1.84, 23.23], [-1.59, 4.59, 23.23], [0.0, 1.84, 23.23], [1.6, 4.61, 25.17], [3.16, 1.84, 25.17], [-1.58, 4.58, 25.17], [0.0, 1.84, 25.17], [4.76, 0.94, 25.82], [3.18, 3.67, 25.81], [1.58, 0.9, 25.82], [0.03, 3.67, 25.81], [4.73, 0.99, 27.76], [3.19, 3.67, 27.76], [1.55, 0.85, 27.76], [0.08, 3.68, 27.76], [1.64, 4.67, 28.37], [3.09, 1.84, 28.38], [-1.54, 4.51, 28.37], [0.0, 1.84, 28.45], [0.01, 1.84, 30.33], [1.08, 0.01, 48.92], [5.32, 0.01, 48.07], [3.2, 3.68, 47.22], [5.32, 0.01, 45.63], [3.2, 3.68, 44.78], [1.08, 0.01, 43.94], [3.2, 3.68, 42.34], [1.08, 0.01, 41.5], [5.32, 0.01, 40.66], [1.08, 0.01, 39.04], [5.32, 0.01, 38.2], [3.2, 3.68, 37.36], [5.32, 0.01, 35.74], [3.2, 3.68, 34.88], [-2.08, 5.48, 34.03], [3.2, 3.68, 32.33], [1.02, 0.1, 31.56], [1.85, 4.99, 30.22], [4.26, 1.85, 48.92], [2.14, 1.84, 48.07], [3.2, 0.01, 47.22], [2.14, 1.84, 45.63], [3.2, 0.01, 44.78], [4.26, 1.84, 43.94], [3.2, 0.01, 42.34], [4.26, 1.84, 41.5], [2.14, 1.84, 40.66], [4.26, 1.84, 39.04], [2.14, 1.84, 38.2], [3.2, 0.01, 37.36], [2.14, 1.84, 35.74], [3.2, 0.01, 34.88], [4.21, 1.84, 34.03], [3.2, 0.0, 32.32], [4.36, 1.85, 31.56], [2.72, 1.86, 30.23], [1.08, 3.68, 48.92], [-1.04, 3.68, 48.07], [0.02, 1.84, 47.22], [-1.05, 3.68, 45.63], [0.02, 1.84, 44.78], [1.08, 3.68, 43.94], [0.02, 1.84, 42.34], [1.08, 3.68, 41.5], [-1.04, 3.68, 40.66], [1.08, 3.68, 39.04], [-1.04, 3.68, 38.2], [0.02, 1.84, 37.36], [-1.04, 3.68, 35.74], [0.02, 1.84, 34.96], [1.1, 3.72, 34.03], [0.02, 1.84, 32.7], [1.03, 3.59, 31.57], [-1.37, 4.18, 30.22]], "largest_force_eV_per_A": 0.061}, "notes_on_the_results": {"warnings": ["The slab of GaN carries a field, by which its levels are put 0.38 eV higher at the interface than in its middle. The values are less sure for that.", "Alone, the slab of GaN has states deep in its gap, as a face that isn't fully reconstructed does. Its bare levels, the dipole and the work may therefore be far from a real surface's, and so may the line-up where the crystals hardly bond.", "In the slab of CeO₂, the elements' potentials have shifted from the bulk's by amounts that differ by 0.25 eV, and their mean places its edges.", "Alone, the slab of GaN has rearranged, moving an atom of N by 2.0 Å. Its bare levels are that slab's, and the work is measured against it."]}, "run_times": ["structure search with the learned potential PET-MAD and D3 (126 atoms): 314 s on 16 vCPUs (AMD EPYC).", "r²SCAN+rVV10 potentials and edges of a bulk crystal in our DFT code (4 atoms): 6 s on 16 vCPUs (Intel Xeon).", "HSE06 band edges of a bulk crystal in our DFT code (4 atoms): 9 s on 16 vCPUs (Intel Xeon).", "r²SCAN+rVV10 potentials and edges of a bulk crystal in our DFT code (3 atoms): 14 s on 16 vCPUs (AMD EPYC).", "HSE06 band edges of a bulk crystal in our DFT code (3 atoms): 74 s on 16 vCPUs (AMD EPYC).", "r²SCAN+rVV10 relaxation of a slab in our DFT code, 4 runs (54 to 126 atoms): 323 to 14,254 s each on 16 vCPUs (AMD EPYC, Intel Xeon).", "r²SCAN+rVV10 single point of a slab in our DFT code, 3 runs (54 to 126 atoms): 349 to 5,413 s each on 16 vCPUs (Intel Xeon).", "r²SCAN+rVV10 relaxation of a slab in our DFT code, 2 runs (72 atoms): 69 to 131 s each on 16 vCPUs (AMD EPYC).", "r²SCAN+rVV10 single point of a slab in our DFT code, 2 runs (72 atoms): 65 to 72 s each on 16 vCPUs (Intel Xeon)."]}